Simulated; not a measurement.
{"formula": "PdTiSe2", "space_group": "P2_1/c", "property": "orbital make-up of the electronic states", "method": {"name": "r²SCAN+rVV10, with Löwdin's projections of the states", "program": "our DFT code", "known_error": "In our tests on 61 crystals, our DFT code and VASP agreed within 0.05 eV on a centre and 1 point on a share nine times in ten, but another choice of orbitals often changes a share by 10 to 60% of itself, and typically moves a centre by 0.1 eV, or by 0.3 for an early metal's d and 0.7 for a metal's p."}, "notes": ["Our DFT code projects the states on free atoms' orbitals, made orthogonal by Löwdin's method, and our own script averages over energy, so counts and shares are approximate.", "A shell's centre is the mean energy of the middle 80% of its filled states, over all its element's atoms, and its marks are the means around their 10% and 90% points. Its count includes its share of the bonds, so a formally empty shell has one too.", "Energies are from the Fermi level, and states are counted down to −12 eV, or −17 for Ti 3d and Se 4p. A shell may have gaps between its marks, so its centre is a mean and needn't be a level. Weight in a distant band can pull a mark far out, and the centre too.", "Densities of states are of both spins, and are converged to about 5%, except beside narrow peaks and in dips. Those at the Fermi level are averaged over about 0.1 eV, so beside a steep edge they take in its tail.", "The rest of the states lies in shells that aren't named, such as most elements' outer s, or in no orbital, as between the atoms. Most metals' empty p shells aren't projected on, so their neighbours' counts and shares take in part of that weight.", "These states are calculated without spin–orbit coupling, which would split Se 4p."], "caution": "The crystal's structure or ground state is in some doubt; see the notes after the results.", "values": {"filled_shells": {"Pd 4d": {"electrons_per_atom": 9.1, "centre_eV": -3.46, "lower_mark_eV": -5.2, "upper_mark_eV": -1.3}, "Ti 3d": {"electrons_per_atom": 2.7, "centre_eV": -2.71, "lower_mark_eV": -6.3, "upper_mark_eV": -0.9}, "Se 4p": {"electrons_per_atom": 4.5, "centre_eV": -3.39, "lower_mark_eV": -5.5, "upper_mark_eV": -1.1}}, "states_at_the_fermi_level_per_eV_per_atom": 0.042, "mean_states_per_eV_per_atom_in_ranges_from_the_fermi_level": {"−1.5 to 0 eV": 0.63, "−0.3 to 0 eV": 0.06, "0 to 0.3 eV": 0.16, "0 to 1.5 eV": 0.68}, "shares_at_the_fermi_level_percent": {"Ti 3d": 63, "Se 4p": 18, "Pd 4d": 15, "the rest": 4}, "states_at_the_fermi_level_per_eV_per_atom_of_its_element": {"Pd 4d": 0.026, "Ti 3d": 0.11, "Se 4p": 0.015}}, "structure": {"cell": {"a": 7.533, "b": 6.397, "c": 7.935, "beta": 115.39}, "sites": [["Pd", "4e", 0.1183, 0.1622, 0.057], ["Ti", "4e", 0.0538, 0.5447, 0.822], ["Se", "4e", 0.21, 0.7009, 0.1665], ["Se", "4e", 0.3225, 0.2078, 0.3955]], "relaxed_in": "r²SCAN+rVV10", "starting_structure": "a guess, made by putting other elements into a known structure and scaling its cell"}, "ground_state": {"method": "r²SCAN+rVV10", "program": "our DFT code", "energy_above_hull_meV_per_atom": 128, "magnetic_order": "none"}, "notes_on_the_results": {"notes": ["Within 1.5 eV of the Fermi level the density of states, per eV and atom and averaged over about 0.1 eV, is highest (1.31) at the upper end of that range. Within 1.5 eV of the Fermi level it is lowest (0.032) at −0.05 eV.", "The remaining notes are on the crystal's structure and ground state.", "The ground state's bands, in r²SCAN+rVV10, touch or overlap only slightly, and that functional can close a real gap."]}, "run_times": {"this_property": ["Our DFT code, r²SCAN+rVV10 single point with density of states (16 atoms, 150 k-points, 990-point k-mesh for the density of states): 2.7 min on 16 vCPUs (Intel Xeon)."]}}